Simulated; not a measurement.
{"title": "Diffusion of Ar through RhSi, as an interstitial", "series": ["Ar in silicides, between the sites", "Light impurities in RhSi, between the sites"], "method": "Plane-wave PAW DFT in VASP 6.6.1, in a neutral periodic cell of the ideal crystal, of fixed size, with no spin–orbit coupling. The supercells have no spin, though PBEsol tested the guest's main structures for a moment. The learned potentials PET-OMat-S 1.0 and PET-MAD-S 1.6 proposed structures and shaped the optimiser's steps, and give none of the values. r²SCAN relaxed them with quicker settings: a coarse 2×2×2 k-mesh, a smearing of 0.2 eV, a cutoff of 400 eV, and softer PAW datasets, some with fewer semicore shells. Those also gave the guest's force constants, by central differences with the host held still. Its final energies are single points at 500 eV, with the recommended or harder datasets, on a 5×5×5 mesh in the coarse mesh's density (Harris's energy), extrapolated from a smearing of 0.1 eV to none. For those each structure was given any symmetry that it had within 0.1 Å, and stretched to those datasets' lattice, which was relaxed at 800 eV. r²SCAN+rVV10, PBEsol and RPBE gave single points at those structures on the coarse mesh, stretched to each one's own lattice (for r²SCAN+rVV10 only to first order, by the pressure), and take r²SCAN's correction for the mesh and its force constants. Each relaxed its own gases and elements.", "search": "Between them the potentials found 57 forms and tried 276 paths. r²SCAN's runs on those that could matter numbered 118 for single points, 7 for relaxations and 7 for searches for saddles. Each new saddle that converged was followed down to its ends. Twenty random cases were searched again, harder and from another seed but with the same potentials. They gave no path that was over 0.02 eV (1%) lower. The guest may push out a host atom that stays near, but the crystal has no other defect. In a real film, grain boundaries are often much faster than the lattice.", "definitions": "A migration barrier is the highest saddle of the lowest path found on which the guest can travel without end in those directions, over its lowest form. Directions are on the conventional cell's three axes. The diffusivity is a lone interstitial's, from harmonic transition-state theory for each hop found, summed over the crystal's network of them. It counts only the guest's own vibrations, and leaves out the host's, tunnelling, recrossing, expansion, melting and changes of phase. The theory fails where a barrier is under a few kT, and an error of 0.1 eV is 0.75 decades at 400 °C. The activation energy and D₀ are those of the tangent to ln D against 1/kT. The permeability is the interstitials' steady flux times a film's thickness, with 1 bar of each named gas on one side and no guest on the other. It assumes a dilute solution, surfaces in equilibrium with the gases, and that no compound of the guest forms, so under a reactive gas it's only a coefficient, to be scaled down to the guest's real activity. A relaxation volume is the defect's swelling of the crystal at a fixed shape: the rise in the cell's pressure times its volume, over the bulk modulus for an even scaling of the perfect crystal. A free crystal's can differ much where the crystal is anisotropic or its atoms shift under pressure, and a small one even in sign. The strain energy is roughly what the even swelling would release, and hasn't been taken off.", "known_errors": "We found no sound measurement for this sort of guest and host, so these values are unchecked. In tests, a still finer mesh moved barriers by up to 0.04 eV (3%) in eight cases, harder datasets at 600 eV by up to 0.01 eV (1%) in six, and a self-consistent density by as much in five. The fine mesh's own correction can be 0.2 eV (about 10%), so the path that the coarse one chose may not be quite the lowest. The cell's size wasn't tested. Relaxation volumes come from the coarse mesh, and were up to 12% off for five interstitials, and probably about 20% for copper's vacancy, though one doubtful test gave 50%. A hop that seemed to lie well under the highest had only one single point, which can miss its top.", "doubts": ["Some of these results are doubtful; see the notes after them."], "host": {"name": "RhSi", "structure": "MnP type", "space_group": "Pnma (62)", "r²SCAN lattice constants, Å": [5.548, 3.093, 6.38], "r²SCAN bulk modulus, under a uniform stretch with no relaxation, GPa": 228, "supercell": "96 sites, about 11 Å or more from their images", "formation energy, eV per atom": {"r²SCAN": -0.84, "r²SCAN+rVV10": -0.85, "PBEsol": -0.89, "RPBE": -0.8}, "r²SCAN mean Bader charges, e": {"Rh": -0.83, "Si": 0.83}}, "traps": "In r²SCAN, the Rh vacancy binds this guest by 3.68 eV. That vacancy isn't a plain one: with the guest a host atom leaves its site. In r²SCAN, the Si vacancy binds this guest by 4.76 eV. With vacancies in equilibrium, r²SCAN has at most about 10^-13 of the guests as interstitials at 400 °C. So a measured diffusivity would be that much lower, unless the guest moves faster with vacancies, which wasn't calculated. Such traps lower the effective diffusivity, but not the steady permeation by interstitials.", "values": {"migration barrier along [0 1 0], eV": {"static": {"r²SCAN": 1.51, "r²SCAN+rVV10": 1.56, "PBEsol": 1.58, "RPBE": 1.31}, "with zero-point energies": {"r²SCAN": 1.5, "r²SCAN+rVV10": 1.55, "PBEsol": 1.57, "RPBE": 1.3}}, "migration barrier in all three dimensions, eV": {"static": {"r²SCAN": 1.73, "r²SCAN+rVV10": 1.79, "PBEsol": 1.85, "RPBE": 1.56}, "with zero-point energies": {"r²SCAN": 1.72, "r²SCAN+rVV10": 1.77, "PBEsol": 1.83, "RPBE": 1.54}}, "agreement": "r²SCAN, r²SCAN+rVV10, PBEsol and RPBE put the lowest static barrier from 1.31 to 1.58 eV, a spread of 18% of r²SCAN's value.", "diffusivity in the fastest direction": {"direction, in r²SCAN at 400 °C": "along [0 1 0]", "log₁₀ D, with D in m²/s": {"100 °C": {"r²SCAN": -27.0, "r²SCAN+rVV10": -27.7, "PBEsol": -28.0, "RPBE": -24.5}, "400 °C": {"r²SCAN": -18.0, "r²SCAN+rVV10": -18.4, "PBEsol": -18.5, "RPBE": -16.7}, "800 °C": {"r²SCAN": -13.9, "r²SCAN+rVV10": -14.1, "PBEsol": -14.1, "RPBE": -13.1}}, "activation energy at 400 °C, eV": {"r²SCAN": 1.48, "r²SCAN+rVV10": 1.54, "PBEsol": 1.57, "RPBE": 1.29}, "log₁₀ D₀ at 400 °C, with D₀ in m²/s": {"r²SCAN": -6.9, "r²SCAN+rVV10": -6.8, "PBEsol": -6.8, "RPBE": -7.0}}, "diffusivity in the slowest direction": {"direction, in r²SCAN at 400 °C": "along [1 0 0]", "log₁₀ D, with D in m²/s": {"100 °C": {"r²SCAN": -29.4, "r²SCAN+rVV10": -30.2, "PBEsol": -31.0, "RPBE": -27.1}, "400 °C": {"r²SCAN": -19.1, "r²SCAN+rVV10": -19.5, "PBEsol": -19.9, "RPBE": -17.7}, "800 °C": {"r²SCAN": -14.3, "r²SCAN+rVV10": -14.6, "PBEsol": -14.8, "RPBE": -13.4}}, "activation energy at 400 °C, eV": {"r²SCAN": 1.71, "r²SCAN+rVV10": 1.77, "PBEsol": 1.84, "RPBE": 1.55}, "log₁₀ D₀ at 400 °C, with D₀ in m²/s": {"r²SCAN": -6.3, "r²SCAN+rVV10": -6.2, "PBEsol": -6.1, "RPBE": -6.1}}, "log₁₀ of the permeability in the fastest direction, in atoms m⁻¹ s⁻¹": {"under Ar": {"100 °C": {"r²SCAN": -129.9, "r²SCAN+rVV10": -130.0, "PBEsol": -128.6, "RPBE": -127.9}, "400 °C": {"r²SCAN": -65.3, "r²SCAN+rVV10": -65.4, "PBEsol": -64.6, "RPBE": -64.4}, "800 °C": {"r²SCAN": -35.4, "r²SCAN+rVV10": -35.4, "PBEsol": -34.9, "RPBE": -34.8}}}}, "the lowest form, in r²SCAN": {"form": "The guest is on a site of Si, 0.66 Å from its centre. An atom of Si (2.5 Å from the guest) lies off the sites, or shares one.", "guest's nearest atoms' distances, Å": {"Rh": [2.29, 2.39, 2.84, 2.84], "Si": [2.5, 2.88, 2.88]}, "guest's Bader charge, e": -0.13, "guest's Bader volume, Å³": 13.9, "quanta of the guest's vibrations, meV": [20, 34, 42], "relaxation volume, Å³": 25.3, "strain energy of the fixed cell, eV": 0.35, "atoms around the guest (x y z from it, Å)": "Rh 1.81 0.00 -1.40; Rh -1.49 0.00 -1.87; Si -0.11 0.00 2.50; Rh 1.44 1.74 1.71; Rh 1.44 -1.74 1.71; Si -2.41 1.57 -0.11; Si -2.41 -1.57 -0.11; Si 0.43 1.50 -2.74; Si 0.43 -1.50 -2.74; Rh -1.37 1.86 2.20; Rh -1.37 -1.86 2.20; Si -0.27 3.15 0.56; Si -0.27 -3.15 0.56; Rh 1.51 2.94 -1.09; Rh 1.51 -2.94 -1.09"}, "the highest saddle for travel along [0 1 0], in r²SCAN": {"on a hop in which": "the guest moves 2.8 Å, an atom of Si moves 1.89 Å and an atom of Si moves 1.75 Å", "form": "The guest lies 1.18 Å from the nearest site, which is one of Si. Sites with no atom of their own within 0.7 Å: Si (1.2 Å from the guest), Si (1.6 Å from the guest). An atom of Si (2.5 Å from the guest) lies off the sites, or shares one. An atom of Si (2.6 Å from the guest) lies off the sites, or shares one.", "guest's nearest atoms' distances, Å": {"Rh": [2.19, 2.82], "Si": [2.53, 2.57, 2.65]}, "guest's Bader charge, e": -0.15, "guest's Bader volume, Å³": 14.6, "quanta of the guest's vibrations across the path, meV": [27, 51], "relaxation volume, Å³": 28.5, "strain energy of the fixed cell, eV": 0.44, "atoms around the guest (x y z from it, Å)": "Rh 0.18 1.13 -1.87; Si -1.05 -2.16 0.81; Si 1.46 0.72 1.98; Si -0.90 2.50 0.00; Rh 0.19 -1.15 2.57; Si 1.33 -2.47 0.75; Rh -2.62 0.95 -1.02; Rh 0.16 -2.58 -1.47; Si 1.85 -0.76 -2.45; Rh 2.96 0.83 -1.00; Rh -2.67 -0.84 1.74; Rh 0.14 2.51 2.26"}, "the highest saddle for travel in all three dimensions, in r²SCAN": {"on a hop in which": "an atom of Rh moves 1.77 Å", "form": "The guest lies 1.06 Å from the nearest site, which is one of Si. Sites with no atom of their own within 0.7 Å: Si (1.1 Å from the guest), Rh (1.5 Å from the guest). An atom of Rh (2.3 Å from the guest) lies off the sites, or shares one. An atom of Si (2.6 Å from the guest) lies off the sites, or shares one.", "guest's nearest atoms' distances, Å": {"Rh": [2.3, 2.44, 2.63], "Si": [2.59, 2.88, 2.99]}, "guest's Bader charge, e": -0.12, "guest's Bader volume, Å³": 14.4, "quanta of the guest's vibrations, meV": [21, 29, 39], "relaxation volume, Å³": 28.8, "strain energy of the fixed cell, eV": 0.45, "atoms around the guest (x y z from it, Å)": "Rh 1.28 1.91 0.09; Rh -2.07 1.29 0.13; Si -0.35 -1.87 -1.75; Rh 0.90 -2.37 0.67; Si -1.06 1.09 2.44; Si 2.15 0.96 -1.84; Rh -1.97 -2.29 0.01; Si 2.60 -0.59 1.57; Si -0.41 2.95 -0.95; Si -0.93 -2.15 2.25; Si 2.00 -2.10 -1.61; Si -2.93 -0.55 1.46; Rh 0.81 -0.59 3.17; Rh -2.01 -0.53 -2.62; Rh 0.86 -0.50 -3.22"}, "path": {"about": "These hops can be repeated without end, with any steps between forms that differ by under 0.35 Å, which are taken to have no barrier and aren't listed. Energies here are r²SCAN's with the quicker settings, which can be 0.1 eV or more off, over form A, which is the lowest. A form with no energy wasn't fully relaxed in DFT, and its shape may be a learned potential's.", "forms": {"A": {"energy, eV": 0.0, "form": "The guest is on a site of Si, 0.66 Å from its centre. An atom of Si (2.5 Å from the guest) lies off the sites, or shares one.", "guest's nearest atoms' distances, Å": {"Rh": [2.29, 2.39, 2.84, 2.84], "Si": [2.5, 2.88, 2.88]}}, "B": {"energy, eV": 0.69, "form": "The guest lies 0.76 Å from the nearest site, which is one of Si. Site with no atom of its own within 0.7 Å: Si (0.8 Å from the guest). An atom of Si (2.5 Å from the guest) lies off the sites, or shares one.", "guest's nearest atoms' distances, Å": {"Rh": [2.27, 2.4, 2.64, 2.77], "Si": [2.46, 2.92]}}, "C": {"energy, eV": 1.34, "form": "The guest is on a site of Si, 0.6 Å from its centre. Site with no atom of its own within 0.7 Å: Si (3.6 Å from the guest). An atom of Si (2.6 Å from the guest) lies off the sites, or shares one. An atom of Si (4.0 Å from the guest) lies off the sites, or shares one.", "guest's nearest atoms' distances, Å": {"Rh": [2.36, 2.44, 2.64, 2.7, 2.88, 2.89], "Si": [2.62, 2.75, 2.78]}}, "D": {"energy, eV": 0.54, "form": "The guest is on a site of Si, 0.32 Å from its centre. An atom of Si (4.0 Å from the guest) lies off the sites, or shares one.", "guest's nearest atoms' distances, Å": {"Rh": [2.44, 2.61, 2.61, 2.71, 2.73, 2.76], "Si": [2.9, 2.99, 3.07]}}, "E": {"energy, eV": null, "form": "The guest is on a site of Si, 0.37 Å from its centre. An atom of Si (4.0 Å from the guest) lies off the sites, or shares one.", "guest's nearest atoms' distances, Å": {"Rh": [2.46, 2.57, 2.59, 2.8, 2.8, 2.84], "Si": [2.93, 3.03, 3.08, 3.17]}}, "F": {"energy, eV": null, "form": "The guest is on a site of Si, 0.59 Å from its centre. An atom of Si (2.7 Å from the guest) lies off the sites, or shares one.", "guest's nearest atoms' distances, Å": {"Rh": [2.33, 2.39, 2.88, 2.89], "Si": [2.66, 2.85, 2.86]}}}, "hops": [{"from": "A", "to": "B", "in which": "the guest moves 2.8 Å, an atom of Si moves 1.89 Å and an atom of Si moves 1.75 Å", "top, eV": 1.5}, {"from": "B", "to": "C", "in which": "an atom of Si moves 1.37 Å", "top, eV": 1.34}, {"from": "C", "to": "D", "in which": "an atom of Si moves 1.36 Å", "top, eV": 1.4}, {"from": "E", "to": "F", "top, eV": null, "note": "No saddle was shown to join these forms. The path is a learned potential's or a straight one, which DFT checked only by single points."}, {"from": "F", "to": "E", "top, eV": null, "note": "No saddle was shown to join these forms. The path is a learned potential's or a straight one, which DFT checked only by single points."}, {"from": "D", "to": "C", "in which": "an atom of Si moves 1.36 Å", "top, eV": 1.4}, {"from": "C", "to": "B", "in which": "an atom of Si moves 1.37 Å", "top, eV": 1.34}, {"from": "B", "to": "A", "in which": "the guest moves 2.8 Å, an atom of Si moves 1.89 Å and an atom of Si moves 1.75 Å", "top, eV": 1.5}]}, "notes_on_the_results": {"doubts": ["The fixed cell holds 0.35 eV of strain with the lowest interstitial, and in a larger one its energy would probably be lower by half of that or more.", "The fixed cell holds 0.44 eV of strain with the highest saddle, and in a larger one its energy would probably be lower by half of that or more.", "The fixed cell holds 0.45 eV of strain with the highest saddle of a further direction, and in a larger one its energy would probably be lower by half of that or more.", "At a limiting saddle it's mostly the host's atoms that move, so its prefactor assumes a quantum of 20 meV for them."]}, "run_times": ["a perfect crystal, relaxed in r²SCAN in VASP, 4 runs (1 to 8 atoms): 74 to 798 s each on 32 vCPUs (AMD EPYC, Intel Xeon).", "a perfect crystal, relaxed in PBEsol in VASP, 3 runs (1 to 8 atoms): 35 to 871 s each on 32 vCPUs (AMD EPYC).", "a perfect crystal, relaxed in RPBE in VASP, 3 runs (1 to 8 atoms): 33 to 581 s each on 32 vCPUs (AMD EPYC, Intel Xeon).", "a perfect crystal, relaxed in r²SCAN+rVV10 in VASP, 3 runs (1 to 8 atoms): 77 to 952 s each on 32 vCPUs (AMD EPYC).", "a reference gas, relaxed in r²SCAN in VASP, with its vibrations (1 atoms): 55 s on 16 vCPUs (AMD EPYC).", "a reference gas, relaxed in PBEsol in VASP, with its vibrations (1 atoms): 25 s on 16 vCPUs (Intel Xeon).", "a reference gas, relaxed in RPBE in VASP, with its vibrations (1 atoms): 31 s on 16 vCPUs (AMD EPYC).", "a reference gas, relaxed in r²SCAN+rVV10 in VASP, with its vibrations (1 atoms): 80 s on 16 vCPUs (Intel Xeon).", "single points in r²SCAN and r²SCAN+rVV10 in VASP, with Bader charges by critic2, and r²SCAN's levels on the fine mesh, 8 runs (96 to 97 atoms): 2,310 to 6,948 s each on 32 vCPUs (AMD EPYC, Intel Xeon).", "a PBEsol single point in VASP, on the coarse mesh, 8 runs (96 to 97 atoms): 414 to 799 s each on 16 vCPUs (AMD EPYC, Intel Xeon).", "a RPBE single point in VASP, on the coarse mesh, 8 runs (96 to 97 atoms): 459 to 764 s each on 16 vCPUs (AMD EPYC, Intel Xeon).", "a search for forms and paths with the learned potential PET-OMat-S 1.0, which only proposes structures (97 atoms): 962 s on 8 vCPUs (AMD EPYC).", "a search for forms and paths with the learned potential PET-MAD-S 1.6, which only proposes structures (97 atoms): 2,361 s on 8 vCPUs (AMD EPYC).", "the choice of the next runs, with any further paths from the learned potential PET-OMat-S 1.0, 18 runs: 2 to 329 s each on 4 vCPUs (AMD EPYC, Intel Xeon).", "a r²SCAN single point in VASP, to screen a proposed structure, 118 runs (97 atoms): 270 to 938 s each on 16 vCPUs (AMD EPYC, Intel Xeon).", "a r²SCAN relaxation in VASP, with the guest's force constants, 7 runs (97 atoms): 1,339 to 3,172 s each on 32 vCPUs (AMD EPYC, Intel Xeon).", "a r²SCAN search for a saddle in VASP, with the guest's force constants and a descent to its ends, 7 runs (97 atoms): 3,142 to 8,141 s each on 32 vCPUs (AMD EPYC, Intel Xeon).", "PBEsol single points in VASP, with and without spin, 2 runs (97 atoms): 1,224 to 1,231 s each on 16 vCPUs (Intel Xeon)."]}